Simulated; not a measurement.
{"formula": "RbSnH3", "space_group": "Pnma", "property": "Bader charges", "method": {"name": "r²SCAN, with Bader's analysis of the density", "program": "our DFT code", "known_error": "In our tests on over 100 crystals, our DFT code's and VASP's mean charges of an element differed by 0.01 e in the median, and by about 0.3 e at most, in perchlorates, where our DFT code's match a calculation with all the electrons."}, "notes": ["A Bader charge is not an oxidation state: in a salt it's usually smaller, and in an alloy it also counts how the atoms share the space.", "Our own script averages the atoms' charges, and gives any maximum of the density on a bond between two like atoms of a non-metal or metalloid to those atoms.", "The values leave out spin–orbit coupling.", "The remaining notes are on the crystal's structure and ground state.", "The gap in r²SCAN is typically 20 to 30% too narrow, by our tests."], "structure": {"cell": {"a": 9.545, "b": 5.834, "c": 7.554}, "sites": [["Rb", "4c", 0.1819, 0.25, 0.1441], ["Sn", "4c", 0.0497, 0.25, 0.6451], ["H", "4c", 0.3662, 0.25, 0.8019], ["H", "8d", 0.0824, 0.0291, 0.8077]], "relaxed_in": "r²SCAN", "starting_structure": "a guess, made by putting other elements into a known structure and scaling its cell"}, "values": {"mean_charges_e": {"Rb": 0.83, "Sn": 0.62, "H": -0.48}, "mean_basin_volumes_Å3": {"Rb": 29.8, "Sn": 34.0, "H": 13.7}}, "ground_state": {"method": "r²SCAN", "program": "our DFT code", "energy_above_hull_meV_per_atom": 23, "magnetic_order": "none"}, "run_times": {"this_property": ["Our DFT code, r²SCAN single point with Bader charges (20 atoms, 90 k-points): 35 s on 4 vCPUs (Intel Xeon)."]}}